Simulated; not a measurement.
{"formula": "Fr2LiSbBr6", "space_group": "Fm-3m", "property": "Bader charges", "method": {"name": "r²SCAN+rVV10, with Bader's analysis of the density", "program": "our DFT code", "known_error": "In our tests on over 100 crystals, our DFT code's and VASP's mean charges of an element differed by 0.01 e in the median, and by about 0.3 e at most, in perchlorates, where our DFT code's match a calculation with all the electrons."}, "notes": ["A Bader charge is not an oxidation state: in a salt it's usually smaller, and in an alloy it also counts how the atoms share the space.", "Our own script averages the atoms' charges, and gives any maximum of the density on a bond between two like atoms of a non-metal or metalloid to those atoms.", "The values leave out spin–orbit coupling.", "The remaining notes are on the crystal's structure and ground state.", "Nearly all the compounds of Fr from which the hull is built are copies of like elements' compounds, so a missing competing phase is likelier than usual.", "The gap of a halide in r²SCAN+rVV10 is typically 25 to 35% too narrow, by our tests."], "values": {"mean_charges_e": {"Fr": 0.87, "Li": 0.91, "Sb": 1.46, "Br": -0.68}, "mean_basin_volumes_Å3": {"Fr": 42.4, "Li": 4.0, "Sb": 19.7, "Br": 38.1}}, "structure": {"cell": {"a": 11.047}, "sites": [["Fr", "8c", 0.25, 0.25, 0.25], ["Li", "4a", 0, 0, 0], ["Sb", "4b", 0.5, 0.5, 0.5], ["Br", "24e", 0.2471, 0, 0]], "relaxed_in": "r²SCAN+rVV10", "starting_structure": "a guess, made by putting other elements into another crystal's structure, with its cell estimated from like compounds, by learned potentials and a fit to DFT's volumes"}, "ground_state": {"method": "r²SCAN+rVV10", "program": "our DFT code", "energy_above_hull_meV_per_atom": 8, "magnetic_order": "none"}, "run_times": {"this_property": ["Our DFT code, r²SCAN+rVV10 single point with Bader charges (10 atoms, 5×5×5 k-mesh): 41 s on 4 vCPUs (Intel Xeon)."]}}